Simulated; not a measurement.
{"series": "Adsorption of CH4 on monoclinic HfO₂(-111)", "what_changes": "how the surface is ended", "about": "These values are gathered from the members' own records, and the series may have further members that aren't given here. A pair of members is compared in the methods that have both. The methods disagree on it if two put it in opposite orders, each by more than any stated margin, and it's otherwise too close to tell if one is within that margin. Signs are counted likewise. A percentage is null where the mean size is within the margin. Agreement between methods doesn't show that they're right.", "quantities": [{"quantity": "adsorption energy, in eV", "methods_and_checks": ["Plane-wave PAW DFT, with one adsorbate in a periodic slab's cell. A learned potential proposed the poses, r²SCAN+rVV10 relaxed the best, and the other functionals took its lowest structure, which they relaxed again on metals and left as it was elsewhere, so another form may be lower in them. Each value is for the lowest structure found in which the adsorbate stays whole, counted from the clean slab and the free adsorbate, and is negative for binding. A member that reacted in every start, or in effect in its lowest structure, is missing. Reactions weren't searched for and no barrier was calculated, so a member with no remark on a lower product may be only metastable too. Members can also differ in their cell, as each one's coverage shows, and unlike surfaces in their slab's thickness and in how fully they're ended."], "members": [{"member": "bare monoclinic HfO₂(-111)", "note": "0.8 per nm²; H partly bonded to the surface's Hf at 2.59 Å", "r²SCAN+rVV10": -0.31, "rev-vdW-DF2": -0.22, "RPBE-D3": -0.22, "HSE06-D3": -0.31, "ωB97M-V": -0.31}, {"member": "chlorinated monoclinic HfO₂(-111), with 2.3 terminal Cl and 6.9 bridging Cl per nm²", "note": "0.8 per nm²; no bond to the surface; its class is unchecked against measurements", "r²SCAN+rVV10": -0.15, "rev-vdW-DF2": -0.14, "RPBE-D3": -0.17, "HSE06-D3": -0.19, "ωB97M-V": -0.18}, {"member": "fluorinated monoclinic HfO₂(-111), with 18.3 F per nm²", "note": "0.8 per nm²; no bond to the surface; counted from a metastable form of the clean slab; its class is unchecked against measurements", "r²SCAN+rVV10": -0.19, "rev-vdW-DF2": -0.13, "RPBE-D3": -0.17, "HSE06-D3": -0.2, "ωB97M-V": -0.2}, {"member": "hydroxylated monoclinic HfO₂(-111), with 2.3 terminal OH and 2.3 bridging OH per nm²", "note": "0.8 per nm²; C partly bonded to the surface's Hf at 3.14 Å; its class is unchecked against measurements", "r²SCAN+rVV10": -0.3, "rev-vdW-DF2": -0.21, "RPBE-D3": -0.25, "HSE06-D3": -0.31, "ωB97M-V": -0.31}, {"member": "hydroxylated monoclinic HfO₂(-111), with 2.3 terminal OH, 2.3 bridging OH and 2.3 H₂O per nm²", "note": "0.8 per nm²; no bond to the surface; its class is unchecked against measurements", "r²SCAN+rVV10": -0.24, "rev-vdW-DF2": -0.17, "RPBE-D3": -0.21, "HSE06-D3": -0.25, "ωB97M-V": -0.25}], "agreement": {"margin": 0.05, "all methods": {"on_each_member's_sign": {"agree": 5, "disagree": 0}, "on_each_pair's_order": {"agree": 2, "disagree": 0, "too_close_to_tell": 8}}, "rev-vdW-DF2 against r²SCAN+rVV10": {"on_each_member's_sign": {"agree": 5, "disagree": 0}, "on_each_pair's_order": {"agree": 4, "disagree": 0, "too_close_to_tell": 6}, "mean_difference": 0.064, "mean_absolute_difference_as_percent_of_the_mean_size": 26.9, "mean_absolute_difference_in_changes_between_members_as_percent_of_their_mean_size": 44.2}, "RPBE-D3 against r²SCAN+rVV10": {"on_each_member's_sign": {"agree": 5, "disagree": 0}, "on_each_pair's_order": {"agree": 2, "disagree": 0, "too_close_to_tell": 8}, "mean_difference": 0.034, "mean_absolute_difference_as_percent_of_the_mean_size": 17.6, "mean_absolute_difference_in_changes_between_members_as_percent_of_their_mean_size": 58.1}, "HSE06-D3 against r²SCAN+rVV10": {"on_each_member's_sign": {"agree": 5, "disagree": 0}, "on_each_pair's_order": {"agree": 7, "disagree": 0, "too_close_to_tell": 3}, "mean_difference": -0.014, "mean_absolute_difference_as_percent_of_the_mean_size": 5.9, "mean_absolute_difference_in_changes_between_members_as_percent_of_their_mean_size": 18.6}, "ωB97M-V against r²SCAN+rVV10": {"on_each_member's_sign": {"agree": 5, "disagree": 0}, "on_each_pair's_order": {"agree": 7, "disagree": 0, "too_close_to_tell": 3}, "mean_difference": -0.012, "mean_absolute_difference_as_percent_of_the_mean_size": 5.0, "mean_absolute_difference_in_changes_between_members_as_percent_of_their_mean_size": 14.0}}}]}